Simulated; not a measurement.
{"film": "amorphous In–Zn oxide (In:Zn = 1:2)", "defect": "an added N₂ molecule", "series": "N₂ molecules in amorphous In–Zn oxide (In:Zn = 1:2), from site to site", "method": "Plane-wave PAW DFT in our DFT code, at the one k-point (¼, ¼, ¼) and at the film's own fixed lattice. r²SCAN found the structures, with the middle of a smooth cutoff at 330 eV in the searches and then at 540 eV. HSE06, DD-PBE0 and HISS are single points at those structures, at 510 eV. DD-PBE0 has 1/ε∞ = 0.249 of exact exchange, by the film's calculated ε∞, and HISS is a double range-separated hybrid. An even number of electrons was relaxed without spin, and then tested for a lower magnetic state in r²SCAN, but not in the hybrids. \"HSE06, relaxed\" is no single point, but has each structure converged again in HSE06. At each charge DFT relaxed starting structures about the site. Where a first round of those gave a form of the wanted sort, with an even number of electrons, a learned potential proposed more. The lowest form of that sort was taken, which needn't be the lowest in the cell. Where hops were searched, it then settled, step by step, into any lower minimum that it reaches with its charge kept, either over less than 0.2 eV or, if that minimum is no hop away, by a way no higher than its lowest hop. The film wasn't annealed about it. Only whole, neutral N₂ was searched. The first starts lay within about 3.5 Å of the chosen O, and were followed wherever they relaxed to. No dispersion correction was added, which would lower a molecule's energy in the film. Its turning and rattling are treated as harmonic vibrations, which is crude in a wide void. A hop moves the defect by over 1.5 Å, or changes which anions are bonded to each other. It keeps its charge all the way, and in r²SCAN has a barrier back of at least 0.15 eV. Ways on which the charge leaves for a band weren't aimed at, and don't count. A hop may only cross the void that it's in, and leaving that can take several times as much, so the lowest doesn't show how mobile it is. It starts beside its cell's widest void, so the barriers to leaving that are probably higher than those between narrower places. A hop's barrier is r²SCAN's highest saddle over the start, with no zero-point energy or correction for images. Where it has several, those within 0.1 eV of that one were tested too, and some lower ones, as where its prefactor is large. Its rate adds the waiting time over any of them that lengthens the wait by a quarter or more in some method. An untested one may still be the slowest. A rate is along that one way, and counts no time in any minimum but the start. A hop's end may fall further. A single hop may be undone, so these aren't the activation energies of diffusion. Climbing-image nudged elastic bands (NEBs) ran towards the likeliest neighbouring minima. A saddle was sought at each hump, and any that converged was relaxed down both sides, until saddles, or NEBs with no hump, joined the two ends, or a few rounds had run. The lowest hops found are given, with each sort of end in turn. Rates are from harmonic transition-state theory with quantum modes and no thermal expansion, times Skodje and Truhlar's tunnelling factor for a parabolic barrier. A prefactor is one saddle's rate divided by exp(−barrier/kT), so it includes the zero-point energy, which the barrier leaves out. Every method's rate has r²SCAN's prefactor, in which any other mode within 15 cm⁻¹ of zero counts as 15. The modes are the whole cell's, at the lower cutoff. Structures and charges are r²SCAN's. A way that was still unjoined after a few rounds of NEBs was dropped, unless those put it under every joined hop, in which case more were run. In, Ga and Zn count as bonded to O, F or N within 2.65, 2.35 and 2.5 Å, and to Cl within 0.35 more. Two anions are bonded within 2.1 Å, or 2.3 with Cl. A metal's count of O leaves out an added O₂. Its bond to O is broken or made if it passes that length by 0.15 Å on both sides.", "film's_making": "The film is modelled by 7 cubic, periodic and stoichiometric cells of 156 atoms, with no surface and no hydrogen of their own. A learned potential cooled each from a melt, at 10 K/ps from 1,900 to 700 K, at no pressure. 1 more of this film's cells was dropped for beginning to crystallise. r²SCAN relaxed the cells to zero pressure, though a cube keeps a shear stress of about 1 GPa, and aged them: it put a vacancy (neutral, and +2) or a proton at each O, or a hydride beside each metal atom, relaxed, undid that and relaxed again, and kept any form that was over 0.04 eV lower with no O–O or metal–metal bond. A wider search can still find lower ones. A sputtered or ALD film isn't made so, and its structure may differ.", "known_errors": "At 14 sites of seven such defects in two compositions, r²SCAN's search was repeated with about twice the starts and paths. Two, of F and Cl in an O's place, found lower starts and hadn't ended. Of the others' 14 lowest barriers, eight stayed within 0.05 eV, and six fell, by 3 to 23%, so a lower hop is often missed. Converged again in cells four times as large, in r²SCAN at the lower cutoff, 13 barriers moved by 0.06 eV (root mean square; 4% of their mean), and one of them by about 20%. Another, which moves 26 atoms, didn't converge there. At the same structures, 94 r²SCAN barriers, none of them O₂'s, differed in VASP by 0.05 eV (root mean square; 4% of their mean), and the oxide ion's by 9%. Against the RPA at the same structures, 131 barriers of F, Cl, N₂ and the oxide ion differed by 8% in r²SCAN, 4% in HSE06, 5% in DD-PBE0 and 14% in HISS (root mean squares, over their mean of 1.3 eV). These defects' prefactors weren't tested, and nor was the harmonic approximation.", "lab_check": "We know of no measured barrier or rate that is surely this defect's, so these values are unchecked.", "cell": {"atoms": "In24 Zn48 O84", "side_Å": 12.44, "film's_density_g/cm³": 6.17}, "site": "cell 7, site 124, an O that was chosen beside its cell's widest void", "charges": [{"charge": "0", "start": {"it_is": "an N₂ molecule", "bonds": ["N–N at 1.101 Å"], "its_anions": [{"atom": "N", "its_metals_(and_how_many_O_each_has)": "none", "Bader_charge_e": -0.07}, {"atom": "N", "its_metals_(and_how_many_O_each_has)": "Zn at 2.29 Å (4 O)", "Bader_charge_e": -0.14}]}, "search": "12 relaxations at neighbouring places, 22 NEBs and 14 saddles, some of which may be the same", "hops": [{"hop": "N₂ moves to another place", "its_move_Å": 3.8, "saddles_on_the_way": 5, "film's_change": {"furthest_move": "N by 4.49 Å", "move_over_0.5_Å": "2 N, 2 Zn and 2 O", "bonds_broken": "1 In–O and 3 Zn–O", "bonds_made": "2 Zn–O"}, "saddle": {"its_unstable_mode_moves_most": "Zn", "bonds": ["N–N at 1.102 Å"], "its_anions": [{"atom": "N", "its_metals_(and_how_many_O_each_has)": "Zn at 2.47 Å (4 O)", "Bader_charge_e": -0.05}, {"atom": "N", "its_metals_(and_how_many_O_each_has)": "Zn at 2.22 Å (4 O)", "Bader_charge_e": -0.12}], "atoms_within_3.5_Å_of_the_moving_N_xyz": "N 0.00 0.00 0.00; N 0.30 1.00 0.35; Zn -2.23 -0.07 -1.08; O -0.80 -0.15 -2.39; O -0.43 -1.97 1.65; O 2.06 -1.33 -0.90; In 1.67 -1.65 1.38; O -2.33 1.41 0.37; O 2.02 0.41 1.81; Zn -1.06 2.59 -0.42; O 0.31 2.85 -1.67; Zn 0.96 -2.97 -1.18; O -0.97 0.42 3.18; Zn 0.84 1.23 3.02; In 1.91 -0.36 -2.75; O -0.94 -2.98 -1.39; Zn -2.68 0.42 2.10", "imaginary_wavenumber_cm⁻¹": 56}, "end": {"it_is": "an N₂ molecule", "bonds": ["N–N at 1.105 Å"], "its_anions": [{"atom": "N", "its_metals_(and_how_many_O_each_has)": "Zn at 2.43 Å (4 O)", "Bader_charge_e": -0.05}, {"atom": "N", "its_metals_(and_how_many_O_each_has)": "Zn at 2.02 Å (3 O)", "Bader_charge_e": -0.14}]}, "end_over_the_start_eV": {"r²SCAN": 1.37, "HSE06": 1.34, "DD-PBE0": 1.35, "HISS": 1.31, "HSE06, relaxed": 1.34}, "barrier_eV": {"r²SCAN": 1.56, "HSE06": 1.5, "DD-PBE0": 1.51, "HISS": 1.44, "HSE06, relaxed": 1.51}, "barrier's_range_across_methods": {"eV": 0.13, "percent_of_their_mean": 8}, "zero-point_change_eV": 0.05, "rates": {"100 °C": {"prefactor_THz": 0.73, "log10_of_the_rate_per_second": {"r²SCAN": -9.3, "HSE06": -8.4, "DD-PBE0": -8.6, "HISS": -7.6, "HSE06, relaxed": -8.5}, "range_in_decades": 1.7}, "250 °C": {"prefactor_THz": 0.95, "log10_of_the_rate_per_second": {"r²SCAN": -3.1, "HSE06": -2.5, "DD-PBE0": -2.6, "HISS": -1.9, "HSE06, relaxed": -2.6}, "range_in_decades": 1.2}, "400 °C": {"prefactor_THz": 1.1, "log10_of_the_rate_per_second": {"r²SCAN": 0.3, "HSE06": 0.8, "DD-PBE0": 0.7, "HISS": 1.3, "HSE06, relaxed": 0.7}, "range_in_decades": 0.9}}}], "barriers_of_the_other_hops_that_were_found,_in_r²SCAN_at_the_lower_cutoff_eV": [1.65, 1.9], "notes": ["r²SCAN's search also met a minimum 1.62 eV under the start, with the defect 4.6 Å away and 33 of the atoms moved by over 0.5 Å. That may be a gain of the film's own."]}], "note_on_the_runs": "A run of rough relaxations has up to four, with the time of all and the steps of the longest.", "run_times": ["rough r²SCAN relaxations of a search, in our DFT code, 3 runs (158 atoms): 1,916 to 2,059 s each on 4 vCPUs (Intel Xeon).", "rough r²SCAN bands, with their saddles and descents, in our DFT code, 22 runs (158 atoms): 141 to 4,307 s each on 4 vCPUs (AMD EPYC, Intel Xeon).", "r²SCAN saddle search and single point, in our DFT code (158 atoms): 227 s on 8 vCPUs (AMD EPYC).", "single points in HSE06, DD-PBE0, HISS, with the search for lower states, in our DFT code, 2 runs (158 atoms): 41 to 51 s each on one H100.", "HSE06 saddle search and single point, in our DFT code (158 atoms): 26 s on one H100.", "r²SCAN relaxation and single point, in our DFT code (158 atoms): 223 s on 8 vCPUs (Intel Xeon).", "HSE06 relaxation and single point, in our DFT code (158 atoms): 23 s on one H100.", "the whole cell's rough r²SCAN force constants, by finite differences, in our DFT code, 3 runs (158 atoms): 171 to 179 s each on one H100.", "single points in r²SCAN, HSE06, DD-PBE0, HISS, with the search for lower states, in our DFT code, 2 runs (158 atoms): 37 to 38 s each on one H100."]}